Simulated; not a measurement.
{"material": "P2/c InNbO₄(010) on I4/mmm Ba₂HfS₄(001)", "family": "junctions of semiconductors and insulators", "design": {"substrate": "Ba2HfS4", "film": "InNbO4", "fit": 1}, "method": "One abrupt interface between two stoichiometric slabs in vacuum, at 0 K, with the film strained to the substrate. Indices are on the axes of each space group's standard setting. Each crystal was relaxed beforehand in r²SCAN+rVV10 in VASP. The learned potential PET-MAD ranked its faces and endings, and with D3 chose the arrangement, and but for magnetic metals and some other magnets set the film's thinning and inner displacements and each slab's far face, which DFT holds as they are. r²SCAN+rVV10 in our DFT code (PAW, 480 eV, dipole correction) relaxed up to 6 Å on each side of the interface, and the same atoms of each slab alone, for up to three pairs of endings. The values are those of the pair with the highest work of separation less the cost of its two cuts, which is the potential's less what the bare slabs gain in DFT. Band edges are those of the unstrained bulk crystals in HSE06, plus any spin–orbit shift from r²SCAN in VASP, lined up by the atoms' potentials in each slab's middle, and followed to the interface along any field there.", "check_against_measurements": {"summary": "The valence offsets were compared with published measurements on 103 pairs, whatever face was measured, and the conduction offsets on 40, many of them derived from measured gaps. They were 0.91 and 0.93 eV off (root mean square). Half of the valence offsets were within 0.38 eV, but 19 missed by over 1 eV, and the worst by 3.9 eV. Sorted afterwards, those with a face that is said to be made neutral by a partly filled plane, or with a warning of a field, did no better than predicting no change, and those with a gap of over 6 eV were about 1.2 eV off. The work and the dipole are unchecked. About a fifth of the library was added after this comparison: most of its magnets, ordered alloys and semimetals, every crystal of over 24 atoms, and those with Pr, Nd or a noble gas.", "properties": {"valence offset": {"bar": "missed, with a mean error in a change of 0.92 eV, against a bar of 0.35 and 1.76 for predicting no change", "least_change_taken_as_resolved": "0.95 eV"}, "conduction offset": {"bar": "missed, with a mean error in a change of 0.70 eV, against a bar of 0.35 and 1.42 for predicting no change", "least_change_taken_as_resolved": "0.95 eV"}}}, "known_limit": "Our DFT code often warns that a k-mesh, which is shifted off Γ, lacks the crystal's symmetry. For 107 bulk crystals with that warning, the HSE06 gaps were within 0.1 eV of VASP's. Its effect on the slabs is untested.", "warnings": ["Nothing tests how far the two crystals would react in time, or whether this interface could be grown. Other faces, endings or oxygen contents can give very different values."], "substrate": {"formula": "Ba2HfS4", "space_group": "I4/mmm", "lattice_lengths_A": [4.922, 4.922, 15.737], "face": "(001)", "cells_in_the_ending": 1, "outer_planes_before_relaxing": "S, Ba at 0.3 Å, HfS₂ at 2.6 Å", "on_the_relaxed_bare_face": "each element's outermost atom lies at a depth of 0.0 Å for S, 0.4 Å for Ba and 2.5 Å for Hf", "hse06_gap_eV": 1.62, "r2scan_rvv10_gap_without_spin_orbit_coupling_eV": 1.15, "spin_orbit_coupling_included": true, "bare_ionisation_energy_eV": 4.91, "bare_electron_affinity_eV": 3.29}, "film": {"formula": "InNbO4", "space_group": "P2/c", "lattice_lengths_A": [4.849, 5.783, 5.146], "face": "(010)", "cells_in_the_ending": 1, "outer_planes_before_relaxing": "O₂, In at 0.4 Å, Nb at 1.2 Å, O₂ at 1.6 Å", "on_the_relaxed_bare_face": "each element's outermost atom lies at a depth of 0.0 Å for O, 0.6 Å for In and 1.1 Å for Nb", "note": "The lattice lengths are the unstrained crystal's, and the bare levels the strained film's.", "hse06_gap_eV": 4.87, "r2scan_rvv10_gap_without_spin_orbit_coupling_eV": 3.82, "spin_orbit_coupling_included": true, "bare_ionisation_energy_eV": 8.02, "bare_electron_affinity_eV": 3.16}, "fit": "1 cell of InNbO₄(010) on 1 of Ba₂HfS₄(001), with [001] along [010], in 24.2 Å² and 69 atoms; the film is strained by +1.7% and −4.5% in the plane and +1.3% along its normal", "values": {"valence_offset_eV": -1.55, "conduction_offset_eV": 1.69, "work_of_separation_J_per_m2": 1.29, "shortest_distance_across_A": 2.55, "interface_dipole_eV": 1.56, "alignment": "straddling (type I), with the lower conduction edge in Ba₂HfS₄ and the higher valence edge in Ba₂HfS₄"}, "standard_errors": {}, "definitions": {"valence_offset_eV": "The film's valence edge less the substrate's.", "conduction_offset_eV": "The film's conduction edge less the substrate's.", "work_of_separation_J_per_m2": "The energy to part the interface into two relaxed slabs, with the film still strained.", "shortest_distance_across_A": "The shortest distance between an atom of the substrate and one of the film.", "interface_dipole_eV": "How far joining raises the film's levels against the substrate's, from where a common vacuum level puts them."}, "search": ["the learned potential PET-MAD, with D3's dispersion, relaxed 32 placings, and has a work of separation of 1.29 J/m² for this one", "Ba₂HfS₄ ends, before relaxing and in one cell of its face, in S, Ba at 0.3 Å, HfS₂ at 2.6 Å", "InNbO₄ ends, before relaxing and in one cell of its face, in O₂, In at 0.4 Å, Nb at 1.2 Å, O₂ at 1.6 Å"], "other_endings": [], "bonding": "shortest distance across 2.55 Å (In–S, the film's atom first); contacts within 1.17 times their covalent radii and 0.7 Å of both atoms' shortest: In–S 4.1 per nm² at 2.55 Å, O–Ba 8.3 per nm² at 2.74 Å", "structure": {"cell_A": [[4.922, 0.0, 0.0], [0.0, 4.922, 0.0], [0.0, 0.0, 60.48]], "symbols": "S Ba Hf S S Ba S S Ba Hf S S Ba S S Ba Hf S S Ba S O O In Nb O O O O Nb In O O O O In Nb O O O O Nb In O O O O In Nb O O O O Nb In O O O O In Nb O O O O Nb In O O", "substrate_atoms": 21, "positions_from_the_learned_potential_A": [[4.92, 4.92, 7.71], [2.46, 2.46, 8.13], [0.0, 4.92, 10.23], [2.46, 4.92, 10.27], [0.0, 2.46, 10.27], [2.46, 2.46, 12.5], [4.92, 4.92, 12.82], [2.46, 2.46, 15.57], [4.92, 4.92, 15.89], [2.46, 2.46, 18.13], [4.92, 2.46, 18.13], [2.46, 4.92, 18.13], [0.0, 0.0, 20.37], [2.46, 2.46, 20.69], [4.92, 4.92, 23.44], [2.46, 2.46, 23.76], [4.92, 4.92, 25.96], [2.46, 4.92, 25.98], [4.92, 2.46, 26.0], [2.45, 2.47, 28.31], [4.92, 4.92, 28.51], [0.93, 3.64, 52.77], [3.96, 1.3, 52.77], [2.44, 0.01, 52.19], [4.9, 2.47, 51.66], [3.41, 3.55, 51.05], [1.48, 1.39, 51.06], [3.97, 1.4, 49.95], [0.92, 3.54, 49.95], [2.44, 2.47, 49.4], [4.91, 0.01, 48.69], [1.69, 1.2, 48.25], [3.21, 3.74, 48.24], [0.75, 3.74, 46.92], [4.15, 1.2, 46.92], [2.45, 0.01, 46.5], [4.9, 2.47, 45.75], [3.36, 3.54, 45.23], [1.53, 1.4, 45.23], [3.99, 1.4, 44.11], [0.9, 3.54, 44.1], [2.44, 2.47, 43.58], [4.91, 0.01, 42.83], [1.68, 1.2, 42.41], [3.21, 3.74, 42.41], [0.75, 3.74, 41.06], [4.15, 1.2, 41.06], [2.45, 0.01, 40.64], [4.9, 2.47, 39.89], [3.36, 3.54, 39.37], [1.53, 1.4, 39.37], [3.99, 1.4, 38.25], [0.9, 3.54, 38.24], [2.44, 2.47, 37.72], [4.91, 0.01, 36.97], [1.68, 1.2, 36.55], [3.21, 3.74, 36.55], [0.73, 3.74, 35.21], [4.16, 1.2, 35.21], [2.45, 0.01, 34.81], [4.91, 2.47, 34.04], [3.35, 3.53, 33.55], [1.54, 1.41, 33.55], [4.02, 1.37, 32.36], [0.88, 3.58, 32.36], [2.45, 2.48, 31.92], [4.91, 0.01, 31.05], [1.65, 1.35, 30.68], [3.25, 3.6, 30.68]], "relaxed_positions_A": [[4.92, 4.92, 7.71], [2.46, 2.46, 8.13], [0.0, 4.92, 10.23], [2.46, 4.92, 10.27], [0.0, 2.46, 10.27], [2.46, 2.46, 12.5], [4.92, 4.92, 12.82], [2.46, 2.46, 15.57], [4.92, 4.92, 15.89], [2.46, 2.46, 18.13], [4.92, 2.46, 18.13], [2.46, 4.92, 18.13], [0.0, 0.0, 20.37], [2.46, 2.46, 20.69], [4.92, 4.92, 23.44], [2.46, 2.46, 23.76], [4.92, 4.92, 25.95], [2.46, 4.92, 25.97], [4.92, 2.46, 25.99], [2.46, 2.46, 28.33], [4.92, 4.92, 28.52], [0.93, 3.64, 52.8], [3.96, 1.3, 52.8], [2.45, 0.01, 52.21], [4.91, 2.47, 51.69], [3.41, 3.55, 51.08], [1.48, 1.39, 51.08], [3.97, 1.4, 49.98], [0.92, 3.54, 49.97], [2.45, 2.47, 49.42], [4.91, 0.01, 48.71], [1.69, 1.2, 48.27], [3.21, 3.74, 48.27], [0.75, 3.74, 46.94], [4.15, 1.2, 46.95], [2.45, 0.01, 46.53], [4.91, 2.47, 45.78], [3.36, 3.54, 45.25], [1.53, 1.4, 45.25], [3.99, 1.4, 44.13], [0.9, 3.54, 44.13], [2.45, 2.47, 43.6], [4.91, 0.01, 42.85], [1.69, 1.2, 42.43], [3.21, 3.74, 42.44], [0.75, 3.74, 41.08], [4.15, 1.2, 41.09], [2.45, 0.01, 40.67], [4.91, 2.47, 39.92], [3.36, 3.54, 39.39], [1.53, 1.4, 39.39], [3.99, 1.4, 38.27], [0.9, 3.54, 38.27], [2.45, 2.47, 37.74], [4.91, 0.01, 36.99], [1.69, 1.2, 36.58], [3.21, 3.74, 36.58], [0.74, 3.73, 35.23], [4.15, 1.2, 35.23], [2.45, 0.01, 34.82], [4.91, 2.47, 34.06], [3.36, 3.53, 33.57], [1.54, 1.41, 33.57], [4.01, 1.36, 32.39], [0.88, 3.58, 32.39], [2.45, 2.47, 31.93], [4.91, 0.01, 31.06], [1.65, 1.34, 30.7], [3.25, 3.6, 30.7]], "largest_force_eV_per_A": 0.061}, "run_times": ["structure search with the learned potential PET-MAD and D3 (69 atoms): 194 s on 16 vCPUs (AMD EPYC).", "r²SCAN+rVV10 potentials and edges of a bulk crystal in our DFT code, 2 runs (7 to 12 atoms): 7 to 10 s each on 16 vCPUs (AMD EPYC).", "HSE06 band edges of a bulk crystal in our DFT code, 2 runs (7 to 12 atoms): 9 to 10 s each on 16 vCPUs (AMD EPYC).", "r²SCAN+rVV10 relaxation of a slab in our DFT code, 3 runs (21 to 69 atoms): 24 to 156 s each on 16 vCPUs (AMD EPYC, Intel Xeon).", "r²SCAN+rVV10 single point of a slab in our DFT code, 3 runs (21 to 69 atoms): 9 to 153 s each on 16 vCPUs (AMD EPYC, Intel Xeon)."]}